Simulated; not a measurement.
{"material": "P4/nmm AgLaOS(001) on P-3m1 Ba₅Ta₄O₁₅(0001)", "family": "junctions of semiconductors and insulators", "design": {"substrate": "Ba5Ta4O15", "film": "AgLaOS", "fit": 1}, "method": "One abrupt interface between two stoichiometric slabs in vacuum, at 0 K, with the film strained to the substrate. Indices are on the axes of each space group's standard setting. Each crystal was relaxed beforehand in r²SCAN+rVV10 in VASP. The learned potential PET-MAD ranked its faces and endings, and with D3 chose the arrangement, and but for magnetic metals and some other magnets set the film's thinning and inner displacements and each slab's far face, which DFT holds as they are. r²SCAN+rVV10 in our DFT code (PAW, 480 eV, dipole correction) relaxed up to 6 Å on each side of the interface, and the same atoms of each slab alone, for up to three pairs of endings. The values are those of the pair with the highest work of separation less the cost of its two cuts, which is the potential's less what the bare slabs gain in DFT. Band edges are those of the unstrained bulk crystals in HSE06, plus any spin–orbit shift from r²SCAN in VASP, lined up by the atoms' potentials in each slab's middle, and followed to the interface along any field there.", "check_against_measurements": {"summary": "The valence offsets were compared with published measurements on 103 pairs, whatever face was measured, and the conduction offsets on 40, many of them derived from measured gaps. They were 0.91 and 0.93 eV off (root mean square). Half of the valence offsets were within 0.38 eV, but 19 missed by over 1 eV, and the worst by 3.9 eV. Sorted afterwards, those with a face that is said to be made neutral by a partly filled plane, or with a warning of a field, did no better than predicting no change, and those with a gap of over 6 eV were about 1.2 eV off. The work and the dipole are unchecked. About a fifth of the library was added after this comparison: most of its magnets, ordered alloys and semimetals, every crystal of over 24 atoms, and those with Pr, Nd or a noble gas.", "properties": {"valence offset": {"bar": "missed, with a mean error in a change of 0.92 eV, against a bar of 0.35 and 1.76 for predicting no change", "least_change_taken_as_resolved": "0.95 eV"}, "conduction offset": {"bar": "missed, with a mean error in a change of 0.70 eV, against a bar of 0.35 and 1.42 for predicting no change", "least_change_taken_as_resolved": "0.95 eV"}}}, "warnings": ["Nothing tests how far the two crystals would react in time, or whether this interface could be grown. Other faces, endings or oxygen contents can give very different values."], "caution": "Some of these results are doubtful; see the notes after them.", "substrate": {"formula": "Ba5Ta4O15", "space_group": "P-3m1", "lattice_lengths_A": [5.779, 5.779, 11.782], "face": "(0001)", "cells_in_the_ending": 1, "outer_planes_before_relaxing": "Ba, O₃ at 0.5 Å, Ta at 1.4 Å, BaO₃ at 2.8 Å", "on_the_relaxed_bare_face": "each element's outermost atom lies at a depth of 0.0 Å for Ba, 0.3 Å for O and 1.2 Å for Ta", "hse06_gap_eV": 4.35, "r2scan_rvv10_gap_without_spin_orbit_coupling_eV": 3.53, "spin_orbit_coupling_included": true, "bare_ionisation_energy_eV": 5.79, "bare_electron_affinity_eV": 1.45}, "film": {"formula": "AgLaOS", "space_group": "P4/nmm", "lattice_lengths_A": [4.052, 4.052, 9.009], "face": "(001)", "cells_in_the_ending": 1, "outer_planes_before_relaxing": "Ag, S at 1.7 Å (the cut goes through a plane of Ag₂, and leaves it partly filled, with Ag)", "on_the_relaxed_bare_face": "each element's outermost atom lies at a depth of 0.0 Å for Ag, 0.7 Å for S, 2.7 Å for La and 3.8 Å for O", "note": "The lattice lengths are the unstrained crystal's, and the bare levels the strained film's.", "hse06_gap_eV": 2.39, "r2scan_rvv10_gap_without_spin_orbit_coupling_eV": 1.77, "spin_orbit_coupling_included": true, "bare_ionisation_energy_eV": 5.57, "bare_electron_affinity_eV": 3.17}, "fit": "5 cells of AgLaOS(001) on 3 of Ba₅Ta₄O₁₅(0001), with [110] along [11-20], in 86.8 Å² and 224 atoms; the film is strained by +4.8% and +0.8% in the plane and −3.3% along its normal", "values": {"valence_offset_eV": 2.0, "conduction_offset_eV": 0.05, "work_of_separation_J_per_m2": 0.93, "shortest_distance_across_A": 2.35, "interface_dipole_eV": 1.77, "alignment": "between types I and II, as the two conduction edges are nearly level"}, "standard_errors": {}, "definitions": {"valence_offset_eV": "The film's valence edge less the substrate's.", "conduction_offset_eV": "The film's conduction edge less the substrate's.", "work_of_separation_J_per_m2": "The energy to part the interface into two relaxed slabs, with the film still strained.", "shortest_distance_across_A": "The shortest distance between an atom of the substrate and one of the film.", "interface_dipole_eV": "How far joining raises the film's levels against the substrate's, from where a common vacuum level puts them."}, "search": ["the learned potential PET-MAD, with D3's dispersion, relaxed 32 placings, and has a work of separation of 0.95 J/m² for this one", "Ba₅Ta₄O₁₅ ends, before relaxing and in one cell of its face, in Ba, O₃ at 0.5 Å, Ta at 1.4 Å, BaO₃ at 2.8 Å", "AgLaOS ends, before relaxing and in one cell of its face, in Ag, S at 1.7 Å (the cut goes through a plane of Ag₂, and leaves it partly filled, with Ag)"], "other_endings": [], "bonding": "shortest distance across 2.35 Å (Ag–O, the film's atom first); contacts within 1.17 times their covalent radii and 0.7 Å of both atoms' shortest: Ag–O 4.6 per nm² at 2.35–2.43 Å, Ag–Ba 2.3 per nm² at 3.09–3.14 Å, S–Ba 4.6 per nm² at 3.28–3.34 Å", "structure": {"cell_A": [[5.779, 0.0, 0.0], [-2.889, 15.014, 0.0], [0.0, 0.0, 53.76]], "symbols": "Ba O O O Ta Ba O O O Ta Ba O O O Ta O O O Ba Ta O O O Ba Ba O O O Ta Ba O O O Ta Ba O O O Ta O O O Ba Ta O O O Ba Ba O O O Ta Ba O O O Ta Ba O O O Ta O O O Ba Ta O O O Ba Ba O O O Ta Ba O O O Ta Ba O O O Ta O O O Ba Ta O O O Ba Ba O O O Ta Ba O O O Ta Ba O O O Ta O O O Ba Ta O O O Ba Ba O O O Ta Ba O O O Ta Ba O O O Ta O O O Ba Ta O O O Ba Ag S La O O La S Ag Ag S La O O La S Ag Ag S La O O La S Ag Ag S La O O La S Ag Ag S La O O La S Ag Ag S La O O La S Ag Ag S La O O La S Ag Ag S La O O La S Ag Ag S La O O La S Ag Ag S La O O La S Ag", "substrate_atoms": 144, "positions_from_the_learned_potential_A": [[0.0, 3.34, 6.89], [2.89, 3.37, 7.21], [1.41, 0.82, 7.2], [4.36, 0.81, 7.2], [5.78, 0.0, 8.05], [2.89, 1.67, 9.22], [-0.0, 1.7, 9.52], [1.42, 4.15, 9.52], [4.37, 4.15, 9.52], [-0.0, 3.34, 10.56], [0.0, 0.0, 11.79], [4.33, 2.5, 11.79], [1.44, 2.5, 11.79], [-0.0, 5.0, 11.79], [2.89, 1.67, 13.01], [2.89, 3.32, 14.04], [1.46, 0.84, 14.04], [4.32, 0.84, 14.04], [-0.0, 3.34, 14.29], [0.0, 0.0, 15.49], [-0.0, 1.64, 16.35], [1.47, 4.18, 16.35], [4.31, 4.18, 16.35], [2.89, 1.67, 16.87], [-0.0, 3.34, 18.48], [2.89, 3.36, 19.01], [1.42, 0.82, 19.01], [4.36, 0.82, 19.01], [0.0, 0.0, 19.87], [2.89, 1.67, 21.07], [-0.0, 1.68, 21.32], [1.43, 4.16, 21.32], [4.35, 4.16, 21.32], [-0.0, 3.34, 22.35], [0.0, 0.0, 23.57], [4.33, 2.5, 23.57], [1.44, 2.5, 23.57], [-0.0, 5.0, 23.57], [2.9, 1.64, 24.78], [2.86, 3.31, 25.8], [1.5, 0.81, 25.86], [4.35, 0.88, 25.82], [0.03, 3.3, 26.02], [2.89, 15.0, 27.32], [0.09, 1.65, 28.15], [1.53, 4.19, 28.15], [4.33, 4.15, 28.0], [3.0, 1.91, 28.59], [2.89, 8.35, 6.89], [0.0, 8.38, 7.21], [4.3, 5.83, 7.2], [1.47, 5.81, 7.2], [2.89, 5.01, 8.05], [-0.0, 6.67, 9.22], [2.89, 6.71, 9.52], [-1.47, 9.16, 9.52], [1.48, 9.16, 9.52], [2.89, 8.34, 10.56], [2.89, 5.0, 11.79], [1.44, 7.51, 11.79], [-1.44, 7.51, 11.79], [2.89, 10.01, 11.79], [-0.0, 6.67, 13.01], [-0.0, 8.32, 14.04], [4.35, 5.85, 14.04], [1.43, 5.85, 14.04], [2.89, 8.34, 14.29], [2.89, 5.0, 15.49], [2.89, 6.65, 16.35], [-1.42, 9.19, 16.35], [1.42, 9.19, 16.35], [-0.0, 6.67, 16.87], [2.89, 8.34, 18.48], [-0.0, 8.37, 19.01], [4.31, 5.83, 19.01], [1.47, 5.83, 19.01], [2.89, 5.0, 19.87], [-0.0, 6.67, 21.07], [2.89, 6.69, 21.32], [-1.46, 9.17, 21.32], [1.46, 9.17, 21.32], [2.89, 8.34, 22.35], [2.89, 5.0, 23.57], [1.44, 7.51, 23.57], [-1.44, 7.51, 23.57], [2.89, 10.01, 23.57], [-0.01, 6.69, 24.76], [-0.03, 8.32, 25.82], [4.34, 5.85, 25.79], [1.41, 5.86, 25.85], [2.87, 8.35, 26.14], [2.9, 5.0, 27.19], [3.0, 6.58, 28.16], [-1.51, 9.3, 28.1], [1.29, 9.06, 28.2], [0.0, 6.38, 28.6], [0.0, 13.35, 6.89], [2.89, 13.38, 7.21], [1.41, 10.83, 7.2], [-1.42, 10.82, 7.2], [-0.0, 10.01, 8.05], [2.89, 11.68, 9.22], [-0.0, 11.71, 9.52], [1.42, 14.16, 9.52], [-1.41, 14.16, 9.52], [-0.0, 13.35, 10.56], [-0.0, 10.01, 11.79], [-1.44, 12.51, 11.79], [1.44, 12.51, 11.79], [2.89, -0.0, 11.79], [2.89, 11.68, 13.01], [2.89, 13.33, 14.04], [1.46, 10.85, 14.04], [-1.46, 10.85, 14.04], [-0.0, 13.35, 14.29], [-0.0, 10.01, 15.49], [-0.0, 11.65, 16.35], [1.47, 14.19, 16.35], [-1.47, 14.19, 16.35], [2.89, 11.68, 16.87], [-0.0, 13.35, 18.48], [2.89, 13.37, 19.01], [1.42, 10.83, 19.01], [-1.42, 10.83, 19.01], [-0.0, 10.01, 19.87], [2.89, 11.68, 21.07], [-0.0, 11.69, 21.32], [1.43, 14.17, 21.32], [-1.43, 14.17, 21.32], [-0.0, 13.35, 22.35], [-0.0, 10.01, 23.57], [-1.44, 12.51, 23.57], [1.44, 12.51, 23.57], [2.89, -0.0, 23.57], [2.89, 11.68, 24.8], [2.86, 13.33, 25.85], [1.49, 10.82, 25.85], [-1.44, 10.89, 25.82], [-0.01, 13.34, 26.15], [-0.03, 9.98, 27.28], [0.1, 11.61, 28.18], [1.36, 14.39, 28.14], [-1.59, 14.06, 28.23], [2.89, 11.61, 28.77], [0.03, 11.68, 46.87], [1.48, 10.17, 45.79], [1.48, 13.19, 44.13], [0.03, 11.69, 43.01], [2.92, 11.69, 42.98], [1.48, 10.19, 41.81], [1.48, 13.19, 40.29], [0.03, 11.69, 38.62], [2.92, 11.69, 38.62], [1.48, 10.18, 36.94], [1.48, 13.19, 35.44], [0.03, 11.69, 34.28], [2.93, 11.7, 34.31], [1.5, 10.2, 33.17], [1.64, 13.16, 31.49], [0.02, 11.65, 30.57], [2.92, 2.67, 46.87], [4.36, 1.16, 45.79], [4.37, 4.19, 44.13], [2.92, 2.68, 43.01], [0.03, 2.68, 42.98], [4.36, 1.18, 41.81], [4.37, 4.18, 40.29], [2.92, 2.68, 38.62], [0.03, 2.68, 38.62], [4.37, 1.18, 36.94], [4.37, 4.19, 35.44], [2.93, 2.68, 34.28], [0.03, 2.67, 34.25], [4.36, 1.19, 33.07], [4.42, 4.15, 31.48], [0.16, 2.74, 30.23], [2.92, 14.68, 46.87], [-1.41, 13.17, 45.79], [1.48, 1.18, 44.13], [2.92, 14.69, 43.01], [0.03, 14.69, 42.98], [-1.41, 13.19, 41.81], [1.48, 1.18, 40.29], [2.92, 14.69, 38.62], [0.03, 14.69, 38.62], [-1.41, 13.19, 36.94], [1.48, 1.18, 35.44], [2.92, 14.7, 34.27], [0.04, 14.7, 34.27], [-1.43, 13.22, 33.13], [1.64, 1.17, 31.49], [-0.23, 14.3, 30.19], [2.92, 8.67, 46.87], [4.36, 7.17, 45.79], [-1.41, 10.19, 44.13], [2.92, 8.68, 43.01], [0.03, 8.69, 42.98], [4.36, 7.19, 41.81], [-1.41, 10.18, 40.29], [2.92, 8.69, 38.62], [0.03, 8.69, 38.62], [4.37, 7.18, 36.94], [-1.41, 10.19, 35.44], [2.92, 8.68, 34.29], [0.03, 8.68, 34.27], [4.37, 7.18, 33.11], [-1.64, 10.16, 31.51], [0.23, 8.94, 30.4], [0.03, 5.67, 46.87], [1.48, 4.17, 45.79], [1.48, 7.19, 44.13], [0.03, 5.68, 43.01], [2.92, 5.68, 42.98], [1.48, 4.18, 41.81], [1.48, 7.18, 40.29], [0.03, 5.69, 38.62], [2.92, 5.68, 38.62], [1.48, 4.18, 36.94], [1.48, 7.19, 35.44], [0.03, 5.68, 34.3], [2.92, 5.68, 34.26], [1.47, 4.18, 33.11], [1.34, 7.12, 31.58], [2.88, 5.67, 30.39]], "relaxed_positions_A": [[0.0, 3.34, 6.89], [2.89, 3.37, 7.21], [1.41, 0.82, 7.2], [4.36, 0.81, 7.2], [5.78, 0.0, 8.05], [2.89, 1.67, 9.22], [-0.0, 1.7, 9.52], [1.42, 4.15, 9.52], [4.37, 4.15, 9.52], [-0.0, 3.34, 10.56], [0.0, 0.0, 11.79], [4.33, 2.5, 11.79], [1.44, 2.5, 11.79], [0.0, 5.0, 11.79], [2.89, 1.67, 13.01], [2.89, 3.32, 14.04], [1.46, 0.84, 14.04], [4.32, 0.84, 14.04], [0.0, 3.34, 14.29], [0.0, 0.0, 15.49], [0.0, 1.64, 16.35], [1.47, 4.18, 16.35], [4.31, 4.18, 16.35], [2.89, 1.67, 16.87], [0.0, 3.34, 18.48], [2.89, 3.36, 19.01], [1.42, 0.82, 19.01], [4.36, 0.82, 19.01], [0.0, 0.0, 19.87], [2.89, 1.67, 21.07], [0.0, 1.68, 21.32], [1.43, 4.16, 21.32], [4.35, 4.16, 21.32], [0.0, 3.34, 22.35], [0.0, 0.0, 23.57], [4.33, 2.5, 23.57], [1.44, 2.5, 23.57], [0.0, 5.0, 23.57], [2.9, 1.64, 24.79], [2.86, 3.31, 25.8], [1.5, 0.81, 25.86], [4.35, 0.88, 25.81], [0.04, 3.3, 26.03], [2.89, 15.0, 27.32], [0.1, 1.65, 28.14], [1.53, 4.19, 28.16], [4.35, 4.15, 27.98], [3.02, 1.9, 28.56], [2.89, 8.35, 6.89], [0.0, 8.38, 7.21], [4.3, 5.83, 7.2], [1.47, 5.81, 7.2], [2.89, 5.01, 8.05], [-0.0, 6.67, 9.22], [2.89, 6.71, 9.52], [-1.47, 9.16, 9.52], [1.48, 9.16, 9.52], [2.89, 8.34, 10.56], [2.89, 5.0, 11.79], [1.44, 7.51, 11.79], [-1.44, 7.51, 11.79], [2.89, 10.01, 11.79], [0.0, 6.67, 13.01], [0.0, 8.32, 14.04], [4.35, 5.85, 14.04], [1.43, 5.85, 14.04], [2.89, 8.34, 14.29], [2.89, 5.0, 15.49], [2.89, 6.65, 16.35], [-1.42, 9.19, 16.35], [1.42, 9.19, 16.35], [0.0, 6.67, 16.87], [2.89, 8.34, 18.48], [0.0, 8.37, 19.01], [4.31, 5.83, 19.01], [1.47, 5.83, 19.01], [2.89, 5.0, 19.87], [0.0, 6.67, 21.07], [2.89, 6.69, 21.32], [-1.46, 9.17, 21.32], [1.46, 9.17, 21.32], [2.89, 8.34, 22.35], [2.89, 5.0, 23.57], [1.44, 7.51, 23.57], [-1.44, 7.51, 23.57], [2.89, 10.01, 23.57], [-0.01, 6.69, 24.77], [-0.02, 8.32, 25.82], [4.34, 5.85, 25.78], [1.41, 5.87, 25.85], [2.87, 8.35, 26.15], [2.91, 5.01, 27.2], [3.01, 6.58, 28.16], [-1.52, 9.3, 28.09], [1.27, 9.04, 28.21], [0.01, 6.4, 28.59], [0.0, 13.35, 6.89], [2.89, 13.38, 7.21], [1.41, 10.83, 7.2], [-1.42, 10.82, 7.2], [-0.0, 10.01, 8.05], [2.89, 11.68, 9.22], [-0.0, 11.71, 9.52], [1.42, 14.16, 9.52], [-1.41, 14.16, 9.52], [-0.0, 13.35, 10.56], [0.0, 10.01, 11.79], [-1.44, 12.51, 11.79], [1.44, 12.51, 11.79], [2.89, 0.0, 11.79], [2.89, 11.68, 13.01], [2.89, 13.33, 14.04], [1.46, 10.85, 14.04], [-1.46, 10.85, 14.04], [0.0, 13.35, 14.29], [0.0, 10.01, 15.49], [0.0, 11.65, 16.35], [1.47, 14.19, 16.35], [-1.47, 14.19, 16.35], [2.89, 11.68, 16.87], [0.0, 13.35, 18.48], [2.89, 13.37, 19.01], [1.42, 10.83, 19.01], [-1.42, 10.83, 19.01], [0.0, 10.01, 19.87], [2.89, 11.68, 21.07], [0.0, 11.69, 21.32], [1.43, 14.17, 21.32], [-1.43, 14.17, 21.32], [0.0, 13.35, 22.35], [0.0, 10.01, 23.57], [-1.44, 12.51, 23.57], [1.44, 12.51, 23.57], [2.89, 0.0, 23.57], [2.89, 11.68, 24.81], [2.86, 13.33, 25.85], [1.49, 10.82, 25.85], [-1.44, 10.88, 25.81], [-0.01, 13.33, 26.15], [-0.03, 9.98, 27.28], [0.1, 11.61, 28.17], [1.35, 14.41, 28.13], [-1.6, 14.05, 28.24], [2.87, 11.61, 28.75], [0.04, 11.68, 46.94], [1.48, 10.17, 45.85], [1.48, 13.2, 44.2], [0.03, 11.69, 43.08], [2.92, 11.69, 43.04], [1.48, 10.19, 41.88], [1.48, 13.19, 40.36], [0.03, 11.69, 38.68], [2.92, 11.69, 38.69], [1.48, 10.19, 37.01], [1.48, 13.2, 35.51], [0.03, 11.7, 34.33], [2.93, 11.7, 34.36], [1.51, 10.2, 33.21], [1.67, 13.15, 31.46], [0.0, 11.65, 30.6], [2.93, 2.67, 46.94], [4.37, 1.17, 45.85], [4.37, 4.19, 44.2], [2.92, 2.68, 43.08], [0.03, 2.68, 43.04], [4.37, 1.18, 41.88], [4.37, 4.18, 40.36], [2.92, 2.69, 38.68], [0.03, 2.68, 38.69], [4.37, 1.18, 37.01], [4.37, 4.19, 35.51], [2.93, 2.68, 34.33], [0.03, 2.68, 34.3], [4.35, 1.19, 33.11], [4.43, 4.17, 31.48], [0.17, 2.75, 30.21], [2.93, 14.68, 46.94], [-1.41, 13.18, 45.85], [1.48, 1.19, 44.2], [2.92, 14.69, 43.08], [0.03, 14.7, 43.04], [-1.41, 13.19, 41.88], [1.48, 1.18, 40.36], [2.92, 14.7, 38.68], [0.03, 14.7, 38.69], [-1.41, 13.19, 37.01], [1.48, 1.19, 35.51], [2.92, 14.7, 34.32], [0.04, 14.7, 34.32], [-1.43, 13.22, 33.18], [1.66, 1.19, 31.47], [-0.2, 14.31, 30.18], [2.93, 8.68, 46.94], [4.37, 7.17, 45.85], [-1.41, 10.19, 44.2], [2.92, 8.69, 43.08], [0.03, 8.69, 43.04], [4.37, 7.19, 41.88], [-1.41, 10.19, 40.36], [2.92, 8.69, 38.68], [0.03, 8.69, 38.69], [4.37, 7.18, 37.01], [-1.41, 10.19, 35.51], [2.93, 8.69, 34.34], [0.03, 8.69, 34.32], [4.38, 7.17, 33.16], [-1.71, 10.19, 31.46], [0.16, 8.93, 30.44], [0.04, 5.67, 46.94], [1.48, 4.17, 45.85], [1.48, 7.19, 44.2], [0.03, 5.68, 43.08], [2.92, 5.69, 43.04], [1.48, 4.19, 41.88], [1.48, 7.18, 40.36], [0.03, 5.69, 38.68], [2.92, 5.69, 38.69], [1.48, 4.18, 37.01], [1.48, 7.19, 35.51], [0.03, 5.68, 34.36], [2.92, 5.68, 34.3], [1.47, 4.18, 33.14], [1.33, 7.12, 31.56], [2.92, 5.7, 30.41]], "largest_force_eV_per_A": 0.025}, "notes_on_the_results": {"warnings": ["In the slab of AgLaOS, the elements' potentials have shifted from the bulk's by amounts that differ by 0.34 eV, and their mean places its edges.", "AgLaOS's bare levels, and so the dipole, are those of its partly filled plane, and may be far from a real surface's. So may the line-up, where the crystals hardly bond.", "The joined cell has rearranged, moving an atom of Ag in AgLaOS by 2.9 Å, and another search could end elsewhere.", "Alone, the slab of AgLaOS has rearranged, moving an atom of Ag by 2.9 Å, much as in the joined cell. Its bare levels are that slab's, and the work is measured against it."]}, "run_times": ["structure search with the learned potential PET-MAD and D3 (224 atoms): 709 s on 16 vCPUs (AMD EPYC).", "r²SCAN+rVV10 potentials and edges of a bulk crystal in our DFT code, 2 runs (8 to 24 atoms): 6 to 13 s each on 16 vCPUs (AMD EPYC, Intel Xeon).", "HSE06 band edges of a bulk crystal in our DFT code (24 atoms): 8 s on 60 vCPUs (AMD EPYC).", "HSE06 band edges of a bulk crystal in our DFT code (8 atoms): 17 s on 16 vCPUs (Intel Xeon).", "r²SCAN+rVV10 relaxation of a slab in our DFT code, 3 runs (80 to 224 atoms): 116 to 2,319 s each on 16 vCPUs (AMD EPYC).", "r²SCAN+rVV10 single point of a slab in our DFT code, 3 runs (80 to 224 atoms): 61 to 685 s each on 16 vCPUs (AMD EPYC)."]}